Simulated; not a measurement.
{"formula": "Ce6ZnSi2S14", "space_group": "P3", "property": "band gap", "method": {"name": "HSE06, without phonons or spin–orbit coupling", "program": "dft", "known_error": "We have no test on such magnets, and in our tests on 44 magnetic insulators of 3d metals HSE06 missed the measured gap by 0.7 eV on average."}, "notes": ["The least direct gap is taken within one spin.", "HSE06's band edges were sought on its k-mesh, at points where the ground state's bands lie at or near their edges, and where its own levels pointed to a narrower gap. So a place that symmetry doesn't fix is usually taken from those bands, and is only rough.", "Coordinates of k are in the reciprocal axes of the conventional cell.", "The remaining notes are on the crystal's structure and ground state.", "r²SCAN leaves the 4f electron of trivalent Ce at the Fermi level, which can make an insulator a metal. A partly filled 4f shell has several states in r²SCAN, and a calculation can end in one that is up to 0.1 eV per atom above the lowest.", "r²SCAN can choose the wrong magnetic order, or give one to a crystal that really has none."], "caution": "The crystal's structure or ground state is in some doubt; see the notes after the results.", "structure": {"cell": {"a": 10.241, "c": 5.763}, "sites": [["Ce", "3d", 0.1248, 0.3558, 0], ["Ce", "3d", 0.357, 0.2309, 0.4963], ["Zn", "1a", 0, 0, 0.7531], ["Si", "1b", "1/3", "2/3", 0.4163], ["Si", "1c", "2/3", "1/3", 0.909], ["S", "1b", "1/3", "2/3", 0.7801], ["S", "1c", "2/3", "1/3", 0.2734], ["S", "3d", 0.0857, 0.2426, 0.5271], ["S", "3d", 0.1135, 0.5889, 0.276], ["S", "3d", 0.2438, 0.16, 1.0039], ["S", "3d", 0.5251, 0.1132, 0.7702]], "relaxed_in": "r²SCAN", "starting_structure": "a guess, made by putting other elements into another crystal's structure, and relaxing or resizing it with learned potentials"}, "values": {"band_gap_eV": 2.74, "gap_type": "indirect", "valence_top_at": "Γ", "conduction_bottom_at": "near k = (0.67, −0.33, 0.01)", "least_direct_gap_eV": 2.84, "least_direct_gap_at": "M"}, "measured": ["Measured on ZnCe6Si2S14 (hexagonal, P63): band gap 1.8 eV."], "ground_state": {"method": "r²SCAN", "program": "dft", "energy_above_hull_meV_per_atom": 0, "band_gap_eV": 0.82, "magnetic_order": "ferromagnetic", "kind_of_order_is_decided_in_this_method": false}, "notes_on_the_results": {"notes": ["Both edges belong to the majority spin.", "The remaining notes are on the crystal's structure and ground state.", "The magnetic order is undecided, since the lowest states are too close to rank with confidence.", "The gap depends on the order: in r²SCAN and on the same k-points, another state, with opposed spins and no net moment, has a gap that is 0.05 eV wider."]}, "run_times": {"this_property": ["HSE06 single point with band energies (23 atoms, 16 k-points, bands at 3 k-points, spin-polarised): 47 min on 16 vCPUs (Intel Xeon)."]}}